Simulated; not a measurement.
{"material": "Pm-3m TmTl(111) on P2₁/c Ag₂SiS₃(10-1)", "family": "metals on semiconductors and insulators", "design": {"substrate": "Ag2SiS3", "film": "TmTl", "fit": 1}, "method": "One abrupt interface between two stoichiometric slabs in vacuum, at 0 K, with the film strained to the substrate. Indices are on the axes of each space group's standard setting. Each crystal was relaxed beforehand in r²SCAN+rVV10 in VASP. The learned potential PET-MAD ranked its faces and endings, and with D3 chose the arrangement, and but for magnetic metals and some other magnets set the film's thinning and inner displacements and each slab's far face, which DFT holds as they are. r²SCAN+rVV10 in our DFT code (PAW, 480 eV, dipole correction) relaxed up to 6 Å on each side of the interface, and the same atoms of each slab alone, for up to three pairs of endings. The values are those of the pair with the highest work of separation less the cost of its two cuts, which is the potential's less what the bare slabs gain in DFT. Band edges are those of the unstrained bulk crystals in HSE06, plus any spin–orbit shift from r²SCAN in VASP, lined up by the atoms' potentials in each slab's middle, and followed to the interface along any field there.", "check_against_measurements": {"summary": "The barriers were compared with published measurements on 249 pairs, whatever face was measured and with a pair's two barriers related by its measured gap, and were 0.45 eV off for electrons and 0.53 for holes (root mean square), with the largest misses on wide gaps. Their differences between two substrates under one metal beat predicting none, though for electrons only narrowly without the gaps of over 5 eV, but those between two metals on one substrate didn't: they were 0.44 eV off against 0.38, though 70% of those measured at 0.2 eV or more had the right sign. The works were compared with those of 62 pairs, mostly from liquid drops on ceramics or glass and then raised by 28% (the median by which the solid metals' calculated surface energies exceed their liquids' measured surface tensions), and were 0.76 J/m² too high on average, most of all on nitrides, SiC and diamond, and their differences were worse than predicting none (1.04 against 0.54 J/m²). The dipole is unchecked. Where two metals' barriers were calculated to differ by 0.65 eV or more, the measured difference was typically a third of that, so a ranking of metals is the calculation's, and may not hold in real contacts. The 25 electron barriers that were calculated at 0.6 eV or less, with 1.5 eV or more for holes, were 0.5 eV too low on average. About a fifth of the library was added after this comparison: most of its magnets, ordered alloys and semimetals, every crystal of over 24 atoms, and those with Pr, Nd or a noble gas. Eleven electron barriers with those metals, seven of them Cr's, were then 0.77 eV off, or 0.43 without Cr on BN, which was 2.2 eV too low. Three more were stopped unfinished.", "properties": {"electron barrier": {"bar": "missed, with an error in a change of substrate of 0.63 eV, against a bar of 0.40 and 1.31 for predicting no change", "least_change_taken_as_resolved": "0.65 eV"}, "hole barrier": {"bar": "missed, with an error in a change of substrate of 0.80 eV, against a bar of 0.40 and 1.71 for predicting no change", "least_change_taken_as_resolved": "0.8 eV"}}, "failed": {"a barrier's change between two metals on one substrate": "an error of 0.44 eV, against a bar of 0.40 and 0.38 for predicting no change", "work of separation": "an error in a change of 1.04 J/m², against a bar of 0.45 and 0.54 for predicting no change"}}, "known_limit": "Against measurements of liquid metals on crystals with a gap, this method's works of separation did worse than predicting no change. They are those of ideal, clean faces, and can be many times the measured ones, above all on diamond, SiC and nitrides. Where our DFT code holds a lanthanide's 4f shell in the core, it uses pslibrary's PAW files with an added f projector. That projector was set by agreement with VASP, so a repeat in VASP isn't wholly independent.", "warnings": ["The 4f electrons of Tm are held in the core, as for a trivalent atom, by pslibrary's PAW files with an added f projector that was set by agreement with VASP.", "Nothing tests how far the two crystals would react in time, or whether this interface could be grown. Other faces, endings or oxygen contents can give very different values."], "caution": "Some of these results are doubtful; see the notes after them.", "substrate": {"formula": "Ag2SiS3", "space_group": "P2_1/c", "lattice_lengths_A": [6.587, 6.612, 13.043], "face": "(10-1)", "cells_in_the_ending": 1, "outer_planes_before_relaxing": "Ag, S₂ at 0.7 Å, SiS at 1.4 Å, Ag₂ at 2.5 Å (the cut goes through a plane of S₃, and leaves it partly filled, with S₂)", "on_the_relaxed_bare_face": "each element's outermost atom lies at a depth of 0.0 Å for S, 0.1 Å for Ag and 0.8 Å for Si", "hse06_gap_eV": 2.51, "r2scan_rvv10_gap_without_spin_orbit_coupling_eV": 1.82, "spin_orbit_coupling_included": true, "bare_ionisation_energy_eV": 6.55, "bare_electron_affinity_eV": 4.04}, "film": {"formula": "TmTl", "space_group": "Pm-3m", "lattice_lengths_A": [3.707, 3.707, 3.707], "face": "(111)", "cells_in_the_ending": 1, "outer_planes_before_relaxing": "Tl, Tm at 1.1 Å, Tl at 2.1 Å", "on_the_relaxed_bare_face": "each element's outermost atom lies at a depth of 0.0 Å for Tl and 0.9 Å for Tm", "note": "The lattice lengths are the unstrained crystal's, and the bare levels the strained film's.", "bare_work_function_eV": 3.99}, "fit": "7 cells of TmTl(111) on 2 of Ag₂SiS₃(10-1), with [12-3] along [010], in 152.6 Å² and 228 atoms; the film is strained by −4.0% and −4.7% in the plane and +7.6% along its normal", "values": {"electron_barrier_eV": 1.04, "hole_barrier_eV": 1.47, "work_of_separation_J_per_m2": 1.43, "shortest_distance_across_A": 2.62, "interface_dipole_eV": -1.08}, "standard_errors": {}, "definitions": {"electron_barrier_eV": "The substrate's conduction edge less the Fermi level.", "hole_barrier_eV": "The Fermi level less the substrate's valence edge.", "work_of_separation_J_per_m2": "The energy to part the interface into two relaxed slabs, with the film still strained.", "shortest_distance_across_A": "The shortest distance between an atom of the substrate and one of the film.", "interface_dipole_eV": "How far joining raises the film's levels against the substrate's, from where a common vacuum level puts them."}, "search": ["the learned potential PET-MAD, with D3's dispersion, relaxed 64 placings of 2 pairs of endings, and has a work of separation of 1.41 J/m² for this one", "Ag₂SiS₃ ends, before relaxing and in one cell of its face, in Ag, S₂ at 0.7 Å, SiS at 1.4 Å, Ag₂ at 2.5 Å (the cut goes through a plane of S₃, and leaves it partly filled, with S₂)", "TmTl ends, before relaxing and in one cell of its face, in Tl, Tm at 1.1 Å, Tl at 2.1 Å", "the potential has no spin, and was given Y in place of Tm"], "other_endings": ["in the same DFT with TmTl ending in Tm, Tl at 1.1 Å, Tm at 2.1 Å, which ranks 0.11 J/m² behind: electron barrier 0.45 eV, hole barrier 2.06 eV, dipole −1.70 eV and work of separation 1.33 J/m², with a bare work function of 2.79 eV for TmTl and Tm–S nearest across (its joined cell's furthest atom, of Ag, moved 2.12 Å; less sure, for a rearranged joined cell and the start of a reaction or of mixing)"], "bonding": "shortest distance across 2.62 Å (Tm–S, the film's atom first); contacts within 1.17 times their covalent radii and 0.7 Å of both atoms' shortest: Tm–S 5.9 per nm² at 2.62–3.07 Å, Tl–S 1.3 per nm² at 2.78–2.82 Å, Tl–Ag 11.8 per nm² at 2.79–3.28 Å, Tm–Ag 5.9 per nm² at 2.93–3.36 Å", "structure": {"cell_A": [[-13.223, 0.0, 0.0], [-6.612, -11.539, 0.0], [0.0, 0.0, 48.0]], "symbols": "Ag S S S Si Ag Ag Ag Si S S S S S S Si Ag Ag Ag Ag Si S S S S S S Si Ag Ag Ag Ag Si S S S S S S Si Ag Ag Ag Ag Si S S S S S S Si Ag Ag Ag Ag Si S S S S S S Si Ag Ag Ag Si S S S Ag Ag S S S Si Ag Ag Ag Si S S S S S S Si Ag Ag Ag Ag Si S S S S S S Si Ag Ag Ag Ag Si S S S S S S Si Ag Ag Ag Ag Si S S S S S S Si Ag Ag Ag Ag Si S S S S S S Si Ag Ag Ag Si S S S Ag Tm Tl Tm Tl Tm Tl Tm Tl Tm Tl Tm Tl Tm Tl Tm Tl Tm Tl Tm Tl Tm Tl Tm Tl Tm Tl Tm Tl Tm Tl Tm Tl Tm Tl Tm Tl Tm Tl Tm Tl Tm Tl Tm Tl Tm Tl Tm Tl Tm Tl Tm Tl Tm Tl Tm Tl Tm Tl Tm Tl Tm Tl Tm Tl Tm Tl Tm Tl Tm Tl Tm Tl Tm Tl Tm Tl Tm Tl Tm Tl Tm Tl Tm Tl", "substrate_atoms": 144, "positions_from_the_learned_potential_A": [[-10.56, -1.68, 7.16], [-8.35, -2.65, 7.08], [-9.03, -10.72, 7.04], [-12.4, -0.24, 7.72], [-7.93, -0.73, 7.83], [-9.87, -9.7, 9.1], [-9.43, -3.17, 9.4], [-12.32, -7.91, 10.18], [-12.37, -0.52, 9.86], [-7.88, -0.79, 10.06], [-8.23, -8.12, 10.24], [-7.74, -4.74, 10.42], [-11.37, -2.22, 10.62], [-11.67, -10.32, 10.84], [-10.98, -6.04, 11.06], [-8.81, -6.32, 11.18], [-9.38, -11.06, 11.6], [-13.04, -3.54, 12.19], [-7.01, -9.05, 12.39], [-10.65, -1.76, 13.03], [-10.94, -6.26, 13.25], [-8.79, -6.56, 13.37], [-8.24, -2.27, 13.59], [-8.62, -10.31, 13.81], [-11.93, -7.97, 13.94], [-11.55, -4.47, 14.16], [-12.09, -0.19, 14.37], [-7.64, -0.48, 14.49], [-7.34, -4.98, 14.71], [-10.14, -9.09, 15.47], [-9.69, -3.28, 15.56], [-12.49, -7.39, 16.32], [-12.2, -0.36, 16.54], [-7.74, -0.65, 16.66], [-8.29, -7.9, 16.88], [-7.91, -4.4, 17.1], [-11.21, -2.07, 17.23], [-11.59, -10.1, 17.45], [-11.05, -5.82, 17.66], [-8.89, -6.11, 17.78], [-9.19, -10.61, 18.0], [-13.0, -3.18, 18.76], [-6.83, -8.92, 18.85], [-10.65, -1.48, 19.61], [-10.94, -5.99, 19.83], [-8.79, -6.28, 19.95], [-8.24, -1.99, 20.17], [-8.62, -10.03, 20.39], [-11.93, -7.7, 20.52], [-11.55, -4.19, 20.74], [-12.09, -11.45, 20.95], [-7.64, -0.2, 21.08], [-7.34, -4.7, 21.29], [-10.15, -8.85, 22.01], [-9.85, -2.85, 22.14], [-12.77, -7.7, 22.97], [-18.71, -11.49, 23.13], [-7.72, -0.09, 23.27], [-8.6, -7.85, 23.85], [-8.22, -4.39, 23.57], [-10.88, -1.42, 23.93], [-11.53, -9.76, 24.09], [-11.41, -5.6, 23.87], [-9.33, -5.96, 24.35], [-3.82, -0.89, 26.1], [-14.36, -2.15, 25.16], [-7.21, -9.47, 25.49], [-11.71, -5.23, 25.95], [-9.64, -5.77, 26.58], [-12.99, -6.71, 26.68], [-12.15, -3.25, 26.4], [-6.59, -1.24, 27.16], [-3.95, -1.68, 7.16], [-1.73, -2.65, 7.08], [-15.64, -10.72, 7.04], [-5.78, -0.24, 7.72], [-1.32, -0.73, 7.83], [-16.49, -9.7, 9.1], [-2.81, -3.17, 9.4], [-5.71, -7.91, 10.18], [-5.76, -0.52, 9.86], [-1.27, -0.79, 10.06], [-14.84, -8.12, 10.24], [-14.36, -4.74, 10.42], [-4.76, -2.22, 10.62], [-18.28, -10.32, 10.84], [-4.37, -6.04, 11.06], [-15.42, -6.32, 11.18], [-15.99, -11.06, 11.6], [-6.43, -3.54, 12.19], [-13.62, -9.05, 12.39], [-4.04, -1.76, 13.03], [-4.33, -6.26, 13.25], [-15.4, -6.56, 13.37], [-1.63, -2.27, 13.59], [-15.23, -10.31, 13.81], [-5.32, -7.97, 13.94], [-4.94, -4.47, 14.16], [-5.48, -0.19, 14.37], [-1.03, -0.48, 14.49], [-13.95, -4.98, 14.71], [-16.75, -9.09, 15.47], [-3.08, -3.28, 15.56], [-5.88, -7.39, 16.32], [-5.59, -0.36, 16.54], [-1.13, -0.65, 16.66], [-14.9, -7.9, 16.88], [-14.52, -4.4, 17.1], [-4.6, -2.07, 17.23], [-18.21, -10.1, 17.45], [-4.44, -5.82, 17.66], [-15.5, -6.11, 17.78], [-15.8, -10.61, 18.0], [-6.39, -3.18, 18.76], [-13.45, -8.92, 18.85], [-4.04, -1.48, 19.61], [-4.33, -5.99, 19.83], [-15.4, -6.28, 19.95], [-1.63, -1.99, 20.17], [-15.23, -10.03, 20.39], [-5.32, -7.7, 20.52], [-4.94, -4.19, 20.74], [-18.7, -11.45, 20.95], [-1.03, -0.2, 21.08], [-13.95, -4.7, 21.29], [-16.7, -8.77, 22.02], [-3.17, -2.86, 22.1], [-6.51, -7.46, 22.64], [-12.15, -11.49, 23.13], [-1.04, -0.29, 23.29], [-15.15, -7.76, 23.83], [-14.77, -4.26, 23.62], [-4.65, -1.72, 23.85], [-18.33, -9.6, 23.97], [-4.86, -5.69, 23.71], [-15.95, -5.87, 24.22], [-9.21, -0.56, 25.79], [-7.26, -2.29, 24.56], [-15.28, -9.16, 26.01], [-5.25, -5.5, 25.79], [-3.15, -5.4, 26.35], [-6.16, -7.13, 26.86], [-6.37, -3.85, 26.44], [-2.31, -2.82, 27.56], [-2.03, -3.06, 40.96], [-3.91, -0.86, 40.16], [-4.86, -3.6, 38.78], [-2.02, -3.05, 37.53], [-3.9, -0.85, 36.36], [-4.84, -3.59, 35.15], [-2.0, -3.04, 34.0], [-3.88, -0.78, 32.73], [-5.04, -3.57, 31.71], [-2.03, -2.93, 30.77], [-3.82, -0.68, 29.13], [-4.64, -3.8, 28.78], [-9.59, -9.65, 40.96], [-11.47, -7.45, 40.16], [-12.41, -10.2, 38.78], [-9.57, -9.64, 37.53], [-11.46, -7.44, 36.36], [-12.39, -10.18, 35.15], [-9.56, -9.63, 34.0], [-11.4, -7.46, 32.88], [-12.43, -10.06, 31.47], [-9.56, -9.47, 30.36], [-11.25, -7.4, 28.61], [-12.59, -10.06, 27.05], [-6.75, -1.41, 40.96], [-15.25, -10.75, 40.16], [-9.58, -1.96, 38.78], [-6.74, -1.4, 37.53], [-15.23, -10.74, 36.36], [-9.56, -1.94, 35.15], [-6.72, -1.39, 34.0], [-15.19, -10.81, 32.77], [-9.51, -2.02, 31.43], [-6.71, -1.36, 30.17], [-15.19, -10.69, 28.71], [-9.29, -2.22, 28.18], [-14.31, -8.01, 40.96], [-16.19, -5.81, 40.16], [-17.13, -8.55, 38.78], [-14.3, -7.99, 37.53], [-16.18, -5.79, 36.36], [-17.11, -8.54, 35.15], [-14.28, -7.99, 34.0], [-16.13, -5.8, 32.56], [-17.01, -8.67, 31.54], [-14.29, -8.0, 30.09], [-16.88, -7.31, 28.19], [-17.84, -10.43, 26.89], [-18.09, -11.3, 40.96], [-6.75, -9.1, 40.16], [-1.08, -0.31, 38.78], [-18.07, -11.29, 37.53], [-6.73, -9.09, 36.36], [-1.06, -0.29, 35.15], [-18.06, -11.28, 34.0], [-6.7, -9.02, 32.75], [-0.97, -0.13, 31.5], [-17.99, -11.3, 30.2], [-6.8, -9.03, 28.87], [-1.01, -0.22, 27.47], [-5.81, -6.36, 40.96], [-7.69, -4.16, 40.16], [-8.63, -6.9, 38.78], [-5.8, -6.35, 37.53], [-7.68, -4.15, 36.36], [-8.61, -6.89, 35.15], [-5.78, -6.34, 34.0], [-7.75, -4.11, 32.93], [-8.66, -6.76, 31.56], [-5.71, -6.5, 30.54], [-7.66, -5.16, 28.43], [-9.61, -9.47, 26.96], [-10.53, -4.71, 40.96], [-12.41, -2.51, 40.16], [-13.36, -5.25, 38.78], [-10.52, -4.7, 37.53], [-12.4, -2.5, 36.36], [-13.34, -5.24, 35.15], [-10.5, -4.69, 34.0], [-12.38, -2.45, 32.72], [-13.14, -5.34, 31.59], [-10.48, -4.72, 30.08], [-12.57, -2.49, 28.89], [-14.28, -5.22, 28.75]], "relaxed_positions_A": [[-10.56, -1.68, 7.16], [-8.35, -2.65, 7.08], [-9.03, -10.72, 7.04], [-12.4, -0.24, 7.72], [-7.93, -0.73, 7.83], [-9.87, -9.7, 9.1], [-9.43, -3.17, 9.4], [-12.32, -7.91, 10.18], [-12.37, -0.52, 9.86], [-7.88, -0.79, 10.06], [-8.23, -8.12, 10.24], [-7.74, -4.74, 10.42], [-11.37, -2.22, 10.62], [-11.67, -10.32, 10.84], [-10.98, -6.04, 11.06], [-8.81, -6.32, 11.18], [-9.38, -11.06, 11.6], [-13.04, -3.54, 12.19], [-7.01, -9.05, 12.39], [-10.65, -1.76, 13.03], [-10.94, -6.26, 13.25], [-8.79, -6.56, 13.37], [-8.24, -2.27, 13.59], [-8.62, -10.31, 13.81], [-11.93, -7.97, 13.94], [-11.55, -4.47, 14.16], [-12.09, -0.19, 14.37], [-7.64, -0.48, 14.49], [-7.34, -4.98, 14.71], [-10.14, -9.09, 15.47], [-9.69, -3.28, 15.56], [-12.49, -7.39, 16.32], [-12.2, -0.36, 16.54], [-7.74, -0.65, 16.66], [-8.29, -7.9, 16.88], [-7.91, -4.4, 17.1], [-11.21, -2.07, 17.23], [-11.59, -10.1, 17.45], [-11.05, -5.82, 17.66], [-8.89, -6.11, 17.78], [-9.19, -10.61, 18.0], [-13.0, -3.18, 18.76], [-6.83, -8.92, 18.85], [-10.65, -1.48, 19.61], [-10.94, -5.99, 19.83], [-8.79, -6.28, 19.95], [-8.24, -1.99, 20.17], [-8.62, -10.03, 20.39], [-11.93, -7.7, 20.52], [-11.55, -4.19, 20.74], [-12.09, -11.45, 20.95], [-7.64, -0.2, 21.08], [-7.34, -4.7, 21.29], [-10.12, -8.81, 22.03], [-9.84, -2.88, 22.16], [-12.76, -7.64, 22.98], [-18.71, -11.49, 23.14], [-7.72, -0.06, 23.27], [-8.59, -7.84, 23.88], [-8.18, -4.37, 23.59], [-10.88, -1.41, 23.92], [-11.52, -9.72, 24.08], [-11.39, -5.54, 23.89], [-9.32, -5.95, 24.35], [-3.82, -0.84, 26.2], [-14.53, -2.1, 25.21], [-7.11, -9.59, 25.62], [-11.68, -5.17, 25.98], [-9.63, -5.77, 26.58], [-12.96, -6.69, 26.68], [-12.11, -3.19, 26.44], [-6.61, -1.24, 27.2], [-3.95, -1.68, 7.16], [-1.73, -2.65, 7.08], [-15.64, -10.72, 7.04], [-5.78, -0.24, 7.72], [-1.32, -0.73, 7.83], [-16.49, -9.7, 9.1], [-2.81, -3.17, 9.4], [-5.71, -7.91, 10.18], [-5.76, -0.52, 9.86], [-1.27, -0.79, 10.06], [-14.84, -8.12, 10.24], [-14.36, -4.74, 10.42], [-4.76, -2.22, 10.62], [-18.28, -10.32, 10.84], [-4.37, -6.04, 11.06], [-15.42, -6.32, 11.18], [-15.99, -11.06, 11.6], [-6.43, -3.54, 12.19], [-13.62, -9.05, 12.39], [-4.04, -1.76, 13.03], [-4.33, -6.26, 13.25], [-15.4, -6.56, 13.37], [-1.63, -2.27, 13.59], [-15.23, -10.31, 13.81], [-5.32, -7.97, 13.94], [-4.94, -4.47, 14.16], [-5.48, -0.19, 14.37], [-1.03, -0.48, 14.49], [-13.95, -4.98, 14.71], [-16.75, -9.09, 15.47], [-3.08, -3.28, 15.56], [-5.88, -7.39, 16.32], [-5.59, -0.36, 16.54], [-1.13, -0.65, 16.66], [-14.9, -7.9, 16.88], [-14.52, -4.4, 17.1], [-4.6, -2.07, 17.23], [-18.21, -10.1, 17.45], [-4.44, -5.82, 17.66], [-15.5, -6.11, 17.78], [-15.8, -10.61, 18.0], [-6.39, -3.18, 18.76], [-13.45, -8.92, 18.85], [-4.04, -1.48, 19.61], [-4.33, -5.99, 19.83], [-15.4, -6.28, 19.95], [-1.63, -1.99, 20.17], [-15.23, -10.03, 20.39], [-5.32, -7.7, 20.52], [-4.94, -4.19, 20.74], [-18.7, -11.45, 20.95], [-1.03, -0.2, 21.08], [-13.95, -4.7, 21.29], [-16.68, -8.76, 22.04], [-3.18, -2.84, 22.14], [-6.5, -7.48, 22.67], [-12.15, -11.46, 23.14], [-1.05, -0.28, 23.29], [-15.14, -7.77, 23.85], [-14.77, -4.25, 23.64], [-4.63, -1.68, 23.88], [-18.33, -9.58, 23.95], [-4.86, -5.68, 23.73], [-15.94, -5.88, 24.22], [-9.24, -0.59, 25.9], [-7.27, -2.22, 24.59], [-15.24, -9.16, 26.13], [-5.23, -5.5, 25.81], [-3.13, -5.43, 26.38], [-6.16, -7.07, 26.94], [-6.4, -3.86, 26.43], [-2.34, -2.86, 27.64], [-2.04, -3.09, 40.74], [-3.92, -0.89, 39.94], [-4.86, -3.63, 38.56], [-2.02, -3.07, 37.31], [-3.9, -0.87, 36.14], [-4.84, -3.62, 34.93], [-2.01, -3.07, 33.78], [-3.88, -0.8, 32.6], [-4.99, -3.66, 31.67], [-2.04, -2.89, 30.68], [-3.9, -0.73, 29.12], [-4.79, -3.72, 28.75], [-9.59, -9.68, 40.74], [-11.47, -7.48, 39.94], [-12.42, -10.22, 38.56], [-9.58, -9.67, 37.31], [-11.46, -7.47, 36.14], [-12.4, -10.21, 34.93], [-9.56, -9.66, 33.78], [-11.41, -7.49, 32.64], [-12.38, -10.09, 31.33], [-9.55, -9.52, 30.23], [-11.26, -7.4, 28.61], [-12.54, -10.07, 27.18], [-6.76, -1.44, 40.74], [-15.25, -10.78, 39.94], [-9.58, -1.98, 38.56], [-6.75, -1.43, 37.31], [-15.24, -10.76, 36.14], [-9.56, -1.97, 34.93], [-6.73, -1.42, 33.78], [-15.17, -10.8, 32.59], [-9.58, -2.01, 31.39], [-6.74, -1.37, 30.24], [-15.17, -10.74, 28.69], [-9.28, -2.26, 28.25], [-14.31, -8.03, 40.74], [-16.2, -5.83, 39.94], [-17.14, -8.58, 38.56], [-14.3, -8.02, 37.31], [-16.18, -5.82, 36.14], [-17.12, -8.56, 34.93], [-14.29, -8.01, 33.78], [-16.16, -5.9, 32.51], [-17.04, -8.72, 31.4], [-14.28, -8.05, 30.04], [-16.84, -7.4, 28.17], [-17.8, -10.4, 26.97], [-18.09, -11.33, 40.74], [-6.75, -9.13, 39.94], [-1.08, -0.33, 38.56], [-18.08, -11.32, 37.31], [-6.74, -9.12, 36.14], [-1.06, -0.32, 34.93], [-18.06, -11.31, 33.78], [-6.69, -9.07, 32.6], [-0.96, -0.12, 31.33], [-18.0, -11.36, 30.12], [-6.78, -9.02, 28.81], [-1.01, -0.27, 27.58], [-5.81, -6.38, 40.74], [-7.7, -4.18, 39.94], [-8.64, -6.93, 38.56], [-5.8, -6.37, 37.31], [-7.68, -4.17, 36.14], [-8.62, -6.91, 34.93], [-5.79, -6.36, 33.78], [-7.77, -4.15, 32.65], [-8.63, -6.86, 31.43], [-5.7, -6.52, 30.45], [-7.71, -5.15, 28.4], [-9.59, -9.42, 26.96], [-10.54, -4.73, 40.74], [-12.42, -2.53, 39.94], [-13.36, -5.28, 38.56], [-10.52, -4.72, 37.31], [-12.41, -2.52, 36.14], [-13.34, -5.26, 34.93], [-10.51, -4.71, 33.78], [-12.41, -2.45, 32.62], [-13.22, -5.35, 31.56], [-10.5, -4.77, 30.12], [-12.56, -2.57, 28.94], [-14.19, -5.28, 28.74]], "largest_force_eV_per_A": 0.046}, "notes_on_the_results": {"warnings": ["Ag₂SiS₃'s bare levels, and so the dipole, are those of its partly filled plane, and may be far from a real surface's. So may the line-up, where the crystals hardly bond.", "The joined cell has rearranged, moving an atom of Ag in Ag₂SiS₃ by 3.3 Å and an atom of Tl in TmTl by 2.9 Å, and another search could end elsewhere.", "The crystals have begun to react or mix, and the values include that. These atoms have lost at least half of their shortest bonds to their own crystal, and are bonded to the other: 1 Ag of Ag₂SiS₃ (from S to Tm) and 3 Ag of Ag₂SiS₃ (from S to Tl).", "Alone, the slab of TmTl has rearranged, moving an atom of Tl by 2.4 Å, much as in the joined cell. Its bare levels are that slab's, and the work is measured against it."]}, "run_times": ["structure search with the learned potential PET-MAD and D3 (228 atoms): 629 s on 16 vCPUs (AMD EPYC).", "r²SCAN+rVV10 potentials and edges of a bulk crystal in our DFT code (24 atoms): 13 s on 16 vCPUs (AMD EPYC).", "HSE06 band edges of a bulk crystal in our DFT code (24 atoms): 30 s on 60 vCPUs (AMD EPYC).", "r²SCAN+rVV10 relaxation of a slab in our DFT code, 5 runs (84 to 228 atoms): 149 to 1,885 s each on 16 vCPUs (AMD EPYC, Intel Xeon).", "r²SCAN+rVV10 single point of a slab in our DFT code, 5 runs (84 to 228 atoms): 66 to 779 s each on 16 vCPUs (AMD EPYC, Intel Xeon)."]}